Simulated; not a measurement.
{"material": "amorphous As₄₄Te₅₆", "family": "chalcogenide glasses", "design": {"Ge": 0, "As": 44, "Sb": 0, "Si": 0, "Ga": 0, "chalcogens": {"Te": 100}}, "nominal_atomic_percent": {"As": 44, "Te": 56.0}, "method": "One small cell of this glass, which a learned potential quenched from the melt. r²SCAN-D3 in the DFT code relaxed the atoms without spin, in a cell whose volume the potential had set, and HSE06 was run on the result. A gap lies between a cell's highest filled and lowest empty levels at Γ. The gap without tail states leaves about four orbitals per hundred atoms out of each band. The formation energy is from the elements' crystals, with no correction. The quench is many orders of magnitude faster than any real melt's, and the glass has no hydrogen or pores, so a deposited film may be denser or lighter. This composition may crystallise or unmix when it is really melted. In tests r²SCAN-D3 lowered the potential's resting cells by 20 to 75 meV/atom, so the potential's structures are approximate.", "check_against_measurements": "None of these values has been checked against measurements.", "atoms_in_the_cell": {"As": 36, "Te": 46}, "shows_crystalline_order": false, "formation_energy_ev_per_atom": 0.116, "r2scan_gap_ev": 0.564, "r2scan_gap_without_tail_states_ev": 0.993, "hse06_gap_ev": 0.779, "hse06_gap_without_tail_states_ev": 1.29, "relaxation": {"converged": true, "steps": 23, "energy_change_ev": -3.198, "largest_force_left_ev_per_angstrom": 0.05}, "structure_from_the_learned_potential": {"cubic_cell_side_angstrom": 13.811, "positions_angstrom": {"As": [[0.41, 13.358, 5.584], [11.354, 1.999, 3.546], [6.423, 3.086, 10.332], [5.289, 1.066, 0.763], [5.991, 13.565, 4.352], [1.794, 4.829, 3.721], [8.423, 1.467, 6.259], [0.057, 5.14, 5.482], [0.487, 10.757, 11.845], [11.926, 5.297, 3.907], [11.849, 10.613, 12.315], [3.462, 6.607, 4.322], [6.079, 1.965, 5.53], [3.245, 12.278, 9.722], [7.729, 8.063, 6.58], [3.048, 6.943, 6.751], [0.743, 12.368, 9.672], [5.597, 3.435, 0.019], [11.669, 12.647, 13.763], [0.476, 5.711, 1.694], [5.464, 13.442, 12.531], [4.621, 9.374, 12.614], [3.869, 9.347, 6.758], [9.076, 2.704, 4.175], [10.333, 0.306, 12.266], [1.642, 8.181, 3.658], [0.173, 7.644, 5.606], [7.959, 4.343, 8.725], [12.459, 11.777, 6.369], [6.205, 7.903, 8.541], [12.003, 4.716, 8.105], [8.12, 12.923, 5.463], [5.097, 5.837, 7.702], [4.952, 1.488, 7.712], [8.806, 7.288, 2.642], [7.091, 11.842, 7.489]], "Te": [[2.838, 2.272, 4.018], [13.666, 13.044, 3.036], [9.935, 4.77, 5.581], [6.528, 10.273, 11.058], [2.896, 3.097, 7.0], [2.634, 3.88, 12.686], [11.333, 7.295, 8.073], [9.63, 7.196, 0.116], [3.799, 12.974, 7.199], [0.176, 13.71, 13.074], [9.157, 10.183, 7.74], [2.648, 6.274, 0.286], [13.758, 3.289, 0.729], [3.525, 0.736, 11.098], [10.854, 13.223, 3.312], [2.481, 10.422, 4.744], [12.505, 1.429, 11.226], [8.066, 6.681, 9.973], [5.979, 9.465, 5.165], [0.387, 5.031, 9.631], [7.42, 0.445, 2.22], [6.29, 4.243, 2.42], [0.564, 8.216, 10.854], [7.556, 13.736, 9.301], [7.005, 6.818, 12.973], [7.872, 3.019, 12.545], [10.996, 2.906, 1.019], [11.422, 7.669, 10.808], [4.536, 4.918, 10.701], [6.776, 10.515, 1.484], [1.156, 9.975, 0.639], [6.527, 5.59, 5.514], [8.303, 11.212, 12.998], [1.145, 2.397, 9.161], [3.357, 8.764, 10.346], [0.101, 10.411, 8.106], [12.786, 1.7, 6.258], [12.332, 8.983, 0.605], [3.727, 11.702, 13.588], [9.864, 12.29, 10.351], [10.265, 3.501, 9.751], [6.167, 7.042, 1.937], [2.916, 0.405, 1.803], [11.753, 7.929, 4.222], [11.355, 13.625, 7.912], [9.025, 9.901, 2.975]]}}, "structure_relaxed_by_dft": {"cubic_cell_side_angstrom": 13.811, "positions_angstrom": {"As": [[0.533, 13.108, 4.997], [11.386, 1.948, 3.357], [6.241, 3.43, 10.304], [4.786, 1.227, 0.717], [5.833, 13.568, 4.538], [1.855, 4.644, 3.843], [8.584, 1.321, 6.407], [0.181, 4.999, 5.673], [0.656, 10.661, 11.55], [12.159, 5.332, 3.971], [12.077, 10.667, 12.22], [3.581, 6.386, 4.342], [6.178, 1.906, 5.735], [3.096, 12.139, 9.596], [7.726, 8.01, 6.524], [3.019, 7.144, 6.608], [0.571, 12.178, 9.536], [5.345, 3.604, 0.332], [12.14, 12.788, 13.488], [13.684, 6.17, 1.332], [5.45, 13.175, 12.52], [4.734, 9.458, 13.101], [3.749, 9.529, 6.57], [9.175, 2.533, 4.291], [10.304, 0.238, 12.277], [1.601, 7.815, 3.791], [0.355, 7.473, 5.927], [8.149, 4.557, 9.156], [12.876, 11.214, 5.702], [6.268, 8.334, 8.479], [11.737, 4.277, 8.679], [8.157, 12.939, 5.329], [4.924, 6.263, 8.057], [5.039, 1.288, 7.895], [9.235, 7.139, 2.347], [7.207, 11.826, 7.397]], "Te": [[2.834, 2.279, 4.514], [13.529, 13.034, 2.469], [9.923, 4.821, 5.333], [6.424, 10.684, 11.509], [3.337, 3.343, 7.528], [2.714, 4.065, 12.256], [11.259, 6.734, 7.927], [9.973, 7.242, 13.596], [3.421, 13.146, 7.147], [0.492, 0.045, 12.354], [9.214, 10.198, 7.713], [2.033, 6.835, 0.103], [13.082, 4.023, 0.035], [3.662, 0.544, 10.931], [10.794, 13.254, 2.927], [2.572, 10.195, 4.272], [12.197, 1.663, 11.165], [8.003, 7.099, 10.047], [5.982, 9.361, 5.087], [0.261, 4.546, 10.0], [6.888, 0.646, 2.281], [6.929, 3.752, 2.453], [0.439, 8.168, 10.623], [7.728, 13.568, 9.396], [7.11, 6.877, 12.913], [7.371, 2.88, 12.604], [10.612, 3.491, 1.097], [11.438, 8.151, 10.273], [4.704, 5.59, 11.157], [6.809, 10.592, 1.838], [1.383, 9.489, 0.929], [6.494, 5.268, 6.258], [8.384, 11.329, 13.4], [1.177, 2.189, 8.853], [3.59, 8.686, 10.84], [0.404, 10.227, 7.736], [12.75, 1.097, 6.062], [12.344, 9.025, 0.543], [3.696, 11.764, 0.143], [9.875, 12.081, 10.551], [10.191, 4.105, 10.861], [6.599, 6.734, 2.04], [2.424, 1.237, 1.912], [11.893, 7.911, 4.342], [11.15, 12.748, 6.994], [9.063, 9.649, 3.15]]}}, "run_times": ["a learned potential's quench at 0.5 K/ps in LAMMPS, 4 melts to a run, 4 runs (400 atoms): 4,071 to 4,102 s each on 4 vCPUs (Intel Xeon).", "a learned potential's quench of 6 small cells in LAMMPS (82 atoms): 219 s on 4 vCPUs (AMD EPYC).", "r²SCAN-D3 relaxation, 6 runs (81 to 82 atoms): 141 to 440 s each on 16 vCPUs (AMD EPYC, Intel Xeon).", "r²SCAN-D3 single point, 6 runs (81 to 82 atoms): 9 to 15 s each on 16 vCPUs (AMD EPYC, Intel Xeon).", "HSE06 single point, 6 runs (81 to 82 atoms): 28 to 60 s each on 16 vCPUs (AMD EPYC, Intel Xeon)."]}